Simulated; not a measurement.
{"formula": "ZrAs2O7", "space_group": "P2_1/c", "property": "effective masses", "method": {"name": "r²SCAN without spin–orbit coupling or phonons, as the bare bands' conductivity masses, averaged over each edge's carriers at 300 K", "program": "The DFT code and BoltzTraP2 26.3.1", "known_error": "We have no test on bands as narrow as its holes', whose masses depend strongly on the functional, and whose real carriers often hop as small polarons, while in our tests the electrons' masses of 12 semiconductors were 8% off HSE06's."}, "notes": ["A carrier's mass is the harmonic mean over directions.", "The distance to the next band is the least at one k-point, among the states within 0.1 eV of the edge.", "A density-of-states mass gives the effective density of states at 300 K, and can lie under the conductivity mass where a band isn't parabolic.", "Values are capped at 50 mₑ. A heavier mass is only rough, and the interpolation's noise can make it far too light.", "Coordinates of k are in the reciprocal axes of the conventional cell.", "The remaining notes are on the crystal's structure and ground state.", "The gap in r²SCAN is typically 20 to 30% too narrow, by our tests."], "structure": {"cell": {"a": 5.478, "b": 13.306, "c": 10.293, "beta": 121.62}, "sites": [["Zr", "4e", 0.1288, 0.1532, 0.3447], ["As", "4e", 0.2869, 0.6857, 0.5661], ["As", "4e", 0.393, 0.021, 0.6892], ["O", "4e", 0.0309, 0.6757, 0.3838], ["O", "4e", 0.1398, 0.5275, 0.2132], ["O", "4e", 0.1806, 0.7462, 0.163], ["O", "4e", 0.2767, 0.1206, 0.5742], ["O", "4e", 0.3316, 0.562, 0.632], ["O", "4e", 0.4, 0.2226, 0.9071], ["O", "4e", 0.4559, 0.0657, 0.3624]], "relaxed_in": "r²SCAN", "starting_structure": "a guess, made by putting other elements into another crystal's structure, and relaxing or resizing it with learned potentials"}, "values": {"electron_mass_mₑ": 1.0, "electron_masses_by_direction_mₑ": {"along a": 0.81, "along b": 0.92, "normal to the ab plane": 1.8}, "electron_density_of_states_mass_mₑ": 1.6, "effective_density_of_conduction_states_at_300_K_per_cm3": 5e+19, "conduction_bottom_at": "near k = (0.5, 0, −0.42)", "distance_to_the_next_conduction_band_eV": 0.0, "hole_mass_mₑ": 26, "hole_masses_by_direction_mₑ": {"at 8° from the normal to the ab plane": 16, "at 8° from a": 29, "along b": "over 50"}, "hole_density_of_states_mass_mₑ": 14, "effective_density_of_valence_states_at_300_K_per_cm3": 1.3e+21, "valence_top_at": "Γ", "distance_to_the_next_valence_band_eV": 0.0}, "ground_state": {"method": "r²SCAN", "program": "dft", "energy_above_hull_meV_per_atom": 0, "magnetic_order": "none"}, "notes_on_the_results": {"notes": ["Holes, whose edge lies at Γ: 15.9 mₑ at 8° from the normal to the ab plane, 28.9 at 8° from a and 59 along b, with a harmonic mean of 26.2. Their density-of-states mass, with all bands and valleys, is 13.6 mₑ. At the edge's own wavevector, the next band lies 0.04 eV lower. Among the states within 0.1 eV of the edge, that vertical distance falls to zero."]}, "run_times": {"this_property": ["r²SCAN single point with band energies, 5 runs (40 atoms, 16 k-points): from 20 s (bands at 36 k-points) to 1.7 min (bands at 320 k-points) on 16 vCPUs (AMD EPYC), summing to 5.3 min.", "r²SCAN single point with band energies (40 atoms, 16 k-points, bands at 1 k-point): 26 s on 4 vCPUs (AMD EPYC).", "BoltzTraP2, band interpolation and Boltzmann transport (40 atoms, 20 bands, 417 irreducible k-points): 7 s on 4 vCPUs (AMD EPYC).", "Together these used 87 vCPU-minutes."]}}